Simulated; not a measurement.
{"property": "cleavage with guests", "host": "Co", "host_structure": "hcp", "plane": "(0 0 0 1)", "guest": "V on Co sites", "coverage": "4.78 per nm², which is 1 in 4 of the plane's own cells", "series": ["The cleavage of hcp Co on (0 0 0 1), with guests on Co sites, 1 in 4 cells", "The cleavage of hcp Co on (0 0 0 1), with V on Co sites"], "definition": "The guests lie in an ordered sheet at the cut. The work of separation is the energy to part the crystal at a cut, per unit area, and so is the sum of the two new faces' energies. The rigid one moves the two sides apart with no atom relaxed, and the traction is its slope with the opening. The relaxed work's change for each guest is the guest's energy on the new face less that in the crystal, which is the segregation energy in Rice and Wang's theory of embrittlement. A negative one weakens the crystal. The number of guests is fixed, as in a fast fracture, and every cell is neutral. The relaxed work takes them from their lowest form in the crystal to their lowest on a face, and the rigid one parts the crystal as it has relaxed around them. The rigid values are those of one cut. The cut one layer further along, or one that leaves the guests on the other half, can be weaker. Other defects of the same atoms in the crystal, such as an interstitial guest beside a vacancy, weren't searched, and may be lower. The z axis is the plane's normal, so a slab's upper face is (0 0 0 1).", "method": "PBEsol in VASP 6.6.1 (a patched build), on 32 sites that are 15.9 Å thick, in a cell of 4.91 × 4.91 Å at 60°, with about 12.5 Å of vacuum once they're apart. The learned potential PET-OMat ranked the plane's cuts, of which PBEsol's lowest was taken, and searched the clean faces for a reconstruction in this cell. It then relaxed the guest from the faces' outermost Co sites, and from each sort of Co site in the crystal, in 22 relaxations. PBEsol relaxed the lowest forms, and every value and structure here is DFT's. In the crystal the plane's lattice and the cell's lean were held, and its height relaxed on the coarser mesh, so the traction at no opening isn't quite zero. The guest started from 6 and -6 μB, which VASP spreads over all its valence electrons, so that its d shell gets under half. Proposed forms in which a layer peels off, or a whole dense plane of a clean face slides onto other sites, were left out, since in a metastable crystal they begin another phase. The slab's middle, with 8 of its atoms, was held as in the crystal. The rest was relaxed on 36 k-points, and the energy is on 81 k-points, with Methfessel–Paxton smearing of 0.16 eV and, where its faces differ, a dipole correction. A relaxation had that only if the slab has a gap and its two vacuum levels differ by over 1 eV. The closed cell has the same points in the plane, and its cut was opened by lengthening its third vector, with fewer points along that as it opens, which can move the curve's tail by up to 3% of the work. All values are from plane waves to 600 eV and the PAW datasets Co_sv_GW and V_sv_GW. Stresses were corrected for the basis's Pulay stress. The runs had collinear spin, from a ferromagnetic start. r²SCAN, RPBE and r²SCAN+rVV10 repeated the key energies, and the traction at PBEsol's peak, as single points on its structures, strained to their own lattices, but for r²SCAN+rVV10, which is on r²SCAN's. The other functionals had the starting moments of PBEsol's magnetic states, and tried no others. Bader's charges are from critic2. Neighbours are listed out to 2.98 Å, or to 1.22 times the nearest one's distance if that is more, and gaps are those on the k-mesh. There is no spin–orbit coupling, zero-point motion or temperature.", "known_errors": "On the cases calculated so far, the main method missed its check against published measurements, most of them taken from abstracts or at second hand: against solutes' measured enthalpies of segregation to elements' surfaces, the sign was right in 63 of 69. The size was off by 85% (0.33 eV) at the median of 30, and typically 1.7 times the measured one, and the order was right in 87% of the pairs whose measurements differ by over 30%. In a few tests, a finer k-mesh, a thicker slab or single points in a second code, our DFT code, moved a guest's change in the relaxed work by about 0.01 eV, or under 1% of its cell's work. A harder search of 9 random cases moved none by over 0.01 eV. Those forms are included, but a face, or a guest on a site, may have a lower one too. The changes in the rigid work and the traction depend far more on the guest's form, and on how it lies to the cut: with N in AlN, two equally low forms give the first as 0.0 and −1.0 eV. r²SCAN overstates ferromagnetic metals' moments, so PBEsol is the main method here.", "change_in_the_relaxed_work_eV_per_guest": {"PBEsol": 0.22, "r2SCAN": 0.03, "RPBE": 0.17, "r2SCAN+rVV10": 0.02}, "agreement_on_that_change": "A method is within 0.03 eV of zero, so the sign is unsure. The methods span 0.2 eV, or 182% of their mean size.", "change_in_the_relaxed_work_percent": {"PBEsol": 3.4, "r2SCAN": 0.5, "RPBE": 3.3, "r2SCAN+rVV10": 0.2}, "change_in_the_rigid_work_eV_per_guest": {"PBEsol": 0.23, "r2SCAN": 0.0, "RPBE": 0.17, "r2SCAN+rVV10": -0.01}, "change_in_the_peak_traction_percent": {"PBEsol": 0.7, "r2SCAN": -3.9, "RPBE": 0.4, "r2SCAN+rVV10": -3.8}, "agreement_on_the_traction's_change": "A method is within 1.5 percentage points of zero, so the sign is unsure. The methods span 4.6 percentage points, or 209% of their mean size.", "relaxed_work_of_separation_J_per_m2": {"with_guests": {"PBEsol": 5.24, "r2SCAN": 4.4, "RPBE": 3.92, "r2SCAN+rVV10": 5.09}, "clean": {"PBEsol": 5.07, "r2SCAN": 4.38, "RPBE": 3.8, "r2SCAN+rVV10": 5.07}}, "peak_traction_GPa": {"with_guests": {"PBEsol": 36.6, "r2SCAN": 33.4, "RPBE": 29.0, "r2SCAN+rVV10": 35.4}, "clean": {"PBEsol": 36.3, "r2SCAN": 34.7, "RPBE": 28.9, "r2SCAN+rVV10": 36.9}}, "cut": {"bonds_broken_in_the_cell": "12 Co–Co of 2.44 Å", "outermost_atoms": "4 Co on both faces", "gap_between_its_atomic_planes_ang": 1.98}, "perfect_crystal_PBEsol": {"space_group": "P6_3/mmc (194)", "conventional_cell_to_which_the_indices_refer": {"a_ang": 2.457, "c_ang": 3.969, "gamma": 120.0}, "atoms": [{"element": "Co", "neighbours_ang": "6 Co at 2.439, 6 Co at 2.457", "bader_charge_e": 0.0, "moment_muB": 1.64}]}, "guest_in_the_crystal_PBEsol": {"distance_from_the_cut's_middle_ang": 1.0, "neighbours_ang": "12 Co at 2.458", "bader_charge_e": 0.96, "moment_muB": -0.89, "expansion_along_the_normal_on_the_coarser_mesh_ang": 0.03, "that_on_the_finer_mesh_estimated_from_its_remaining_stress_ang": 0.0, "starts_on_the_coarser_mesh": [{"start": "one of the search's, from 6 μB on the guest", "ended": "as the one given"}, {"start": "one of the search's, from -6 μB on the guest", "energy_eV": 0.0}], "structure": {"cell_ang": [[4.915, 0.0, 0.0], [2.457, 4.256, 0.0], [0.0, 0.0, 15.904]], "atoms_ang": ["Co -1.229 -0.718 1.008", "Co -1.229 0.709 2.974", "Co -1.229 -0.710 4.971", "Co -1.229 0.709 6.958", "Co -1.229 -0.710 8.944", "Co -1.229 0.709 10.942", "Co -1.229 -0.718 12.907", "Co 0.008 1.423 1.008", "Co -0.003 2.839 2.990", "Co 0.000 1.419 4.971", "Co 0.001 2.837 6.958", "Co 0.000 1.419 8.944", "Co -0.003 2.839 10.925", "Co 0.008 1.423 12.907", "Co -0.002 2.839 14.910", "Co 1.229 -0.709 0.976", "Co 1.229 0.706 2.990", "Co 1.229 -0.709 4.970", "Co 1.229 0.711 6.958", "Co 1.229 -0.709 8.946", "Co 1.229 0.706 10.925", "Co 1.229 -0.709 12.940", "Co 1.229 0.707 14.910", "Co 2.450 1.423 1.008", "Co 2.460 2.839 2.990", "Co 2.457 1.419 4.971", "Co 2.456 2.837 6.958", "Co 2.457 1.419 8.944", "Co 2.460 2.839 10.925", "Co 2.450 1.423 12.907", "Co 2.459 2.839 14.910", "V -1.229 0.709 14.910"]}}, "guest_on_a_face_PBEsol": {"face": "upper", "height_over_the_host's_outermost_atom_ang": 0.04, "neighbours_ang": "3 Co at 2.429, 6 Co at 2.458", "bader_charge_e": 0.86, "moment_muB": -1.21, "work_function_eV": {"upper_face": 5.07, "lower_face": 5.13}, "moment_muB_per_cell": 46.01, "starts_on_the_coarser_mesh": [{"start": "one of the search's, from 6 μB on the guest", "ended": "as the one given"}, {"start": "one of the search's, from -6 μB on the guest", "energy_eV": 0.0}], "structure": {"cell_ang": [[4.915, 0.0, 0.0], [2.457, 4.256, 0.0], [0.0, 0.0, 26.4]], "atoms_ang": ["Co -1.229 -0.709 6.297", "Co -1.229 0.709 8.224", "Co -1.229 -0.709 10.235", "Co -1.229 0.709 12.203", "Co -1.229 -0.709 14.188", "Co -1.229 0.709 16.163", "Co -1.229 -0.713 18.153", "Co 0.000 1.419 6.297", "Co -0.001 2.838 8.224", "Co -0.001 1.419 10.235", "Co 0.000 2.837 12.203", "Co 0.000 1.419 14.188", "Co -0.002 2.839 16.154", "Co 0.003 1.420 18.153", "Co -0.003 2.839 20.086", "Co 1.228 -0.709 6.296", "Co 1.228 0.709 8.224", "Co 1.228 -0.709 10.232", "Co 1.228 0.709 12.203", "Co 1.228 -0.709 14.188", "Co 1.228 0.707 16.154", "Co 1.228 -0.709 18.178", "Co 1.228 0.706 20.086", "Co 2.457 1.419 6.297", "Co 2.457 2.838 8.224", "Co 2.457 1.419 10.235", "Co 2.457 2.837 12.203", "Co 2.457 1.419 14.188", "Co 2.459 2.839 16.154", "Co 2.454 1.420 18.153", "Co 2.460 2.839 20.086", "V -1.229 0.709 20.123"]}}, "clean_slab_PBEsol": {"work_function_eV": 5.13, "moment_muB_per_cell": 51.3, "largest_move_from_the_crystal's_sites_ang": 0.04}, "rigid_opening_with_guests_PBEsol": {"columns": ["opening_ang", "energy_J_per_m2", "traction_GPa", "largest_moment_muB"], "rows": ["0 | 0.0 | 0.74 | 1.65", "0.25 | 0.425 | 28.5 | 1.67", "0.45 | 1.085 | 35.7 | 1.73", "0.57 | 1.523 | 36.6 | 1.74", "0.65 | 1.815 | 36.2 | 1.75", "0.9 | 2.67 | 31.7 | 1.77", "1.4 | 3.946 | 19.4 | 1.78", "2.2 | 4.923 | 6.62 | 1.77", "apart | 5.326 | – | 1.76"]}, "rigid_opening_clean_PBEsol": {"columns": ["opening_ang", "energy_J_per_m2", "traction_GPa", "largest_moment_muB"], "rows": ["0 | 0.0 | -0.28 | 1.64", "0.25 | 0.416 | 28.7 | 1.7", "0.45 | 1.076 | 35.7 | 1.74", "0.54 | 1.403 | 36.3 | 1.75", "0.65 | 1.801 | 35.6 | 1.76", "0.9 | 2.638 | 30.7 | 1.77", "1.4 | 3.866 | 18.5 | 1.77", "2.2 | 4.782 | 6.15 | 1.76", "apart | 5.146 | – | 1.75"]}, "run_times": ["PBEsol relaxation of the crystal, in VASP (2 atoms): 621 s on 16 vCPUs (AMD EPYC).", "a search of cuts and their faces on the learned potential PET-OMat (8 atoms): 59 s on 16 vCPUs (Intel Xeon).", "PBEsol relaxation of a slab, in VASP (8 atoms): 302 s on 16 vCPUs (AMD EPYC).", "PBEsol relaxation of a slab, from a shake, in VASP (8 atoms): 1,439 s on 16 vCPUs (AMD EPYC).", "a search of faces in a wider cell on the learned potential PET-OMat (32 atoms): 174 s on 16 vCPUs (AMD EPYC).", "PBEsol relaxation of a slab, in VASP, 3 runs (32 atoms): 1,550 to 2,871 s each on 32 vCPUs (AMD EPYC).", "PBEsol relaxation of a slab, from a shake, in VASP (32 atoms): 11,668 s on 32 vCPUs (AMD EPYC).", "a search of a guest's sites on the learned potential PET-OMat (32 atoms): 61 s on 16 vCPUs (AMD EPYC).", "PBEsol single point of the closed cell, in VASP, 3 runs (32 atoms): 987 to 1,530 s each on 32 vCPUs (AMD EPYC, Intel Xeon).", "PBEsol single point of a slab, in VASP, 4 runs (32 atoms): 1,635 to 3,680 s each on 32 vCPUs (AMD EPYC).", "PBEsol single point of a partly opened cut, in VASP, 14 runs (32 atoms): 1,065 to 2,216 s each on 32 vCPUs (AMD EPYC, Intel Xeon).", "r²SCAN relaxation of the crystal, in VASP (2 atoms): 538 s on 16 vCPUs (AMD EPYC).", "r²SCAN single point of the closed cell, in VASP, 2 runs (32 atoms): 1,432 to 3,578 s each on 32 vCPUs (AMD EPYC, Intel Xeon).", "r²SCAN single point of a slab, in VASP, 4 runs (32 atoms): 1,884 to 3,575 s each on 32 vCPUs (AMD EPYC, Intel Xeon).", "r²SCAN single point of a partly opened cut, in VASP, 2 runs (32 atoms): 2,935 to 3,039 s each on 32 vCPUs (AMD EPYC).", "RPBE relaxation of the crystal, in VASP (2 atoms): 219 s on 16 vCPUs (AMD EPYC).", "RPBE single point of the closed cell, in VASP, 2 runs (32 atoms): 1,320 to 1,910 s each on 32 vCPUs (AMD EPYC).", "RPBE single point of a slab, in VASP, 4 runs (32 atoms): 1,266 to 2,847 s each on 32 vCPUs (AMD EPYC, Intel Xeon).", "RPBE single point of a partly opened cut, in VASP, 2 runs (32 atoms): 1,412 to 2,558 s each on 32 vCPUs (AMD EPYC, Intel Xeon).", "r²SCAN+rVV10 single point of the closed cell, in VASP, 2 runs (32 atoms): 2,152 to 2,871 s each on 32 vCPUs (AMD EPYC, Intel Xeon).", "r²SCAN+rVV10 single point of a slab, in VASP, 4 runs (32 atoms): 2,270 to 3,582 s each on 32 vCPUs (AMD EPYC, Intel Xeon).", "r²SCAN+rVV10 single point of a partly opened cut, in VASP, 2 runs (32 atoms): 2,753 to 3,358 s each on 32 vCPUs (AMD EPYC).", "PBEsol relaxation of the crystal with its guest, in VASP, 2 runs (32 atoms): 2,706 to 2,899 s each on 32 vCPUs (AMD EPYC)."]}